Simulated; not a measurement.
{"property": "nucleation of a metal on a surface: a small cluster, flat against heaped", "metal": "Pd", "atoms": 2, "substrate": "TiN(111), with a full layer of O in the places of the next N", "series": ["Pd clusters on TiN(111), with a full layer of O in the places of the next N, by the number of atoms", "Clusters of 2 atoms on TiN(111), with a full layer of O in the places of the next N, by the metal", "Clusters of 2 Pd atoms, by the substrate"], "slab": "The slab was cut from the bulk crystal, with 7 atomic layers, of which 4 are Ti. The lowest 3 are held at the bulk's places. A held layer of O covers its back. Its cell has 108 atoms. The full, ordered layer is an idealised ending.", "method": "Plane-wave PAW DFT, with a dipole correction, a 3×3 k-mesh and 0.15 eV of Gaussian smearing, from which the energies are extrapolated to none. r²SCAN+rVV10 (cutoff 570 eV) chose the structures. RPBE (510 eV) and PBEsol (510 eV) relaxed those again wherever they give a value, with no wider search. All are on r²SCAN+rVV10's lattice. In the DFT code each final energy had a search for lower electronic states with collinear spins, which doesn't try every magnetic order. There is no spin–orbit, zero-point or thermal term, and no vibrations were calculated. The free atom is in each method's lowest state, which needn't be the real atom's.", "search": "The learned potentials PET-MAD-S v1.6.0 and PET-OMat-S v1.0.0 (with D3) and a third one relaxed 350 random, grown and altered starts, and any that split or came within 4.3 Å of its periodic image was dropped. r²SCAN+rVV10 at 450 eV on a 2×2 k-mesh shifted off Γ began to relax 8 of their low structures, and went on with 4, of which 2 had the full settings. A potential also chose some of the relaxations' steps, but every structure here ends on DFT's own forces (at most 0.06 eV/Å, or 0.08 in the other relaxed methods).", "definitions": "A cluster is heaped if an atom sits on top of others, or stands over 1.2 Å above one and clearly further from the slab, so an upright one counts. Any other is called flat, and can be tilted, puckered or even three-dimensional. Either may be a saddle. One under which a bond of the slab has parted counts apart, as reacted. Reactions, alloying and defects weren't searched for. But for their difference, the energies are of the lower of flat and heaped, and a positive binding is a gain.", "known_errors": "This method missed our own marks against measurements. In r²SCAN+rVV10, dimers' binding on metals had a median error of 47% (0.09 eV; always guessing the measured median gives 34%), too strong in 6 of 14, with the right sign in 10 of 11 changes over 0.1 eV. Lone atoms' binding, nearly all on metals, had a median error of 26% (0.53 eV; always guessing the measured median gives 15%), too strong in 21 of 26, with the right sign in 48 of 62 changes over 0.1 eV. Whether the flat cluster of six is the lower gave the observed wetting in 50 of 59 pairs, and wrongly said 'wets' in 9 and 'does not wet' in 0, while guessing that metals alone are wetted gets 50. No nitride, silica or passivated face was among these. A search of twice the effort from another seed, on 25 random pairs of this sort, ended over 0.1 eV lower for 8 of 129 structures and as much higher for 1 (by at most 1.2 eV, or 11% of that one's binding against free atoms). It found 6 forms that the first hadn't, and missed 3. With a denser mesh (and a metal one layer thicker) or a wider sheet, the binding per atom of 12 clusters of four against free atoms moved by at most 0.09 eV (2%). Heaped less flat moved by at most 0.11 eV (10% of its mean size), but for one case whose new search missed the lowest heap, by 2.0 eV.", "doubts": ["Bulk Pd is magnetic in r²SCAN+rVV10 and RPBE, which the real metal isn't."], "energies_eV": {"binding per atom, against lone adatoms": {"r²SCAN+rVV10": 0.14, "RPBE": 0.13, "PBEsol": 0.14}, "binding of the last atom, against a lone adatom": {"r²SCAN+rVV10": 0.27, "RPBE": 0.25, "PBEsol": 0.28}, "energy per atom over the bulk metal": {"r²SCAN+rVV10": 2.48, "RPBE": 2.11, "PBEsol": 2.53}, "binding per atom, against free atoms": {"r²SCAN+rVV10": 1.96, "RPBE": 0.98, "PBEsol": 1.91}}, "agreement_on_the_sign": {"binding per atom, against lone adatoms": "all 3 methods agree"}, "forms_not_found": {"heaped": "The potentials' search gave no heaped structure, so DFT tried none."}, "structures_in_r²SCAN+rVV10": {"surface_cell_ang": [[10.35, 0.0], [-5.17, 8.96]], "flat": {"shape": "a line", "raised_atoms": 0, "distances_between_neighbours_ang": [2.7], "each_atom's_nearest_in_the_slab_ang": ["O 2.14", "O 2.23, O 2.41, Ti 2.51"], "heights_over_the_clean_slab's_highest_atom_but_H_ang": [1.64, 1.62], "largest_move_of_a_slab_atom_but_H_ang": 0.11, "bader_charge_e": 0.58, "atoms'_Hirshfeld_moments_muB": [0.0, 0.0], "moment_of_the_cell_muB": 0.0, "work_function_eV": 4.47, "binding_within_the_cluster_lifted_off_and_frozen_eV": 1.36, "binding_of_that_frozen_cluster_to_the_slab_eV": 2.57, "distance_to_its_periodic_image_ang": 8.0, "atoms_from_its_middle_ang": ["Pd -1.09 0.79 0.01", "Pd 1.09 -0.79 -0.01"], "nearest_slab_atoms_ang": ["O 0.27 1.10 -1.61", "O 0.17 -2.06 -1.59", "O 2.88 -0.48 -1.58", "O -2.41 -0.53 -1.60", "Ti 1.09 -0.49 -2.50", "Ti -1.51 0.99 -2.55", "O -2.38 2.53 -1.60"]}}, "lone_adatom": {"binding_against_the_free_atom_eV": {"r²SCAN+rVV10": 1.83, "RPBE": 0.85, "PBEsol": 1.77}, "in_r²SCAN+rVV10": {"each_atom's_nearest_in_the_slab_ang": ["O 2.31, O 2.35, O 2.35, Ti 2.44"], "heights_over_the_clean_slab's_highest_atom_but_H_ang": [1.52], "largest_move_of_a_slab_atom_but_H_ang": 0.1, "bader_charge_e": 0.39, "atoms'_Hirshfeld_moments_muB": [0.0], "moment_of_the_cell_muB": 0.0, "work_function_eV": 4.83}}, "free_atom's_unpaired_electrons": {"r²SCAN+rVV10": 0.0, "RPBE": 0.0, "PBEsol": 0.0}, "bulk_metal_cohesive_energy_eV": {"r²SCAN+rVV10": 4.44, "RPBE": 3.09, "PBEsol": 4.44}, "clean_slab_in_r²SCAN+rVV10": {"work_function_eV": 5.64}, "run_times": ["relaxations with a learned potential, and not DFT, 4 runs (109 to 110 atoms): 1 to 13 s each on one shared H100.", "search for a cluster's structures on the learned potential PET-MAD-S v1.6.0, 2 runs (109 to 110 atoms): 136 to 571 s each on 8 vCPUs (AMD EPYC, Intel Xeon).", "search for a cluster's structures on the learned potential PET-OMat-S v1.0.0, 2 runs (109 to 110 atoms): 116 to 316 s each on 8 vCPUs (AMD EPYC).", "r²SCAN+rVV10 points of a first look at a cluster, in the DFT code, 4 runs (109 to 110 atoms): 90 to 299 s each on 8 vCPUs (AMD EPYC 9755, Intel Xeon).", "r²SCAN+rVV10 points of a first look at a cluster (first steps chosen on PET-MAD-S v1.6.0, corrected to them), in the DFT code, 6 runs (109 to 110 atoms): 93 to 209 s each on 8 vCPUs (AMD EPYC, AMD EPYC 9755, Intel Xeon).", "r²SCAN+rVV10 points of a first look at a cluster (first steps chosen on PET-OMat-S v1.0.0, corrected to them), in the DFT code, 5 runs (109 to 110 atoms): 100 to 190 s each on 8 vCPUs (AMD EPYC 9755, Intel Xeon).", "r²SCAN+rVV10 points that relax a cluster (first steps chosen on PET-MAD-S v1.6.0, corrected to them), in the DFT code, 3 runs (109 to 110 atoms): 53 to 459 s each on 8 vCPUs (AMD EPYC, Intel Xeon).", "r²SCAN+rVV10 points that relax a cluster, with the search for lower states (first steps chosen on PET-MAD-S v1.6.0, corrected to them), in the DFT code, 3 runs (109 to 110 atoms): 385 to 836 s each on 32 vCPUs (AMD EPYC, AMD EPYC 9755).", "RPBE points that relax a cluster, with the search for lower states (first steps chosen on PET-MAD-S v1.6.0, corrected to them), in the DFT code, 2 runs (109 to 110 atoms): 424 to 505 s each on 32 vCPUs (AMD EPYC, AMD EPYC 9755).", "PBEsol points that relax a cluster, with the search for lower states (first steps chosen on PET-MAD-S v1.6.0, corrected to them), in the DFT code, 2 runs (109 to 110 atoms): 230 to 302 s each on 32 vCPUs (AMD EPYC, Intel Xeon).", "r²SCAN+rVV10 single points of a cluster lifted off its slab, with the search for lower states, in the DFT code (2 atoms): 52 s on 8 vCPUs (AMD EPYC).", "r²SCAN+rVV10 relaxation of a clean slab (108 atoms): 559 s on 16 vCPUs (AMD EPYC).", "test of whether clusters break a slab's bonds, on the learned potential PET-MAD-S v1.6.0 (112 atoms): 116 s on 4 vCPUs (Intel Xeon).", "test of whether clusters break a slab's bonds, on the learned potential PET-OMat-S v1.0.0 (112 atoms): 124 s on 4 vCPUs (AMD EPYC).", "drawing of a cluster's random starts, 14 runs (109 to 114 atoms): 3 to 4 s each on 4 vCPUs (AMD EPYC, Intel Xeon).", "r²SCAN+rVV10 points that relax a cluster (first steps chosen on PET-OMat-S v1.0.0, corrected to them), in the DFT code (109 atoms): 269 s on 8 vCPUs (AMD EPYC 9755).", "r²SCAN+rVV10 points that relax a cluster, with the search for lower states (first steps chosen on PET-OMat-S v1.0.0, corrected to them), in the DFT code (109 atoms): 572 s on 32 vCPUs (Intel Xeon).", "RPBE relaxation of a clean slab, 2 runs (108 atoms): 32 to 301 s each on 16 vCPUs (AMD EPYC).", "PBEsol relaxation of a clean slab, 2 runs (108 atoms): 33 to 298 s each on 16 vCPUs (AMD EPYC).", "r²SCAN+rVV10 single point of a clean slab, with the search for lower states, in the DFT code (108 atoms): 525 s on 16 vCPUs (AMD EPYC).", "r²SCAN+rVV10 states of a free atom in the DFT code (1 atoms): 141 s on 8 vCPUs (AMD EPYC).", "r²SCAN+rVV10 relaxation of a bulk metal in the DFT code (1 atoms): 12 s on 8 vCPUs (AMD EPYC).", "RPBE single point of a clean slab, with the search for lower states, in the DFT code (108 atoms): 273 s on 16 vCPUs (AMD EPYC).", "RPBE states of a free atom in the DFT code (1 atoms): 17 s on 8 vCPUs (AMD EPYC).", "RPBE relaxation of a bulk metal in the DFT code (1 atoms): 14 s on 8 vCPUs (AMD EPYC).", "PBEsol single point of a clean slab, with the search for lower states, in the DFT code (108 atoms): 321 s on 16 vCPUs (AMD EPYC).", "PBEsol states of a free atom in the DFT code (1 atoms): 21 s on 8 vCPUs (AMD EPYC).", "PBEsol relaxation of a bulk metal in the DFT code (1 atoms): 9 s on 8 vCPUs (AMD EPYC)."]}